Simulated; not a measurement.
{"subject": "Diffusion of C as an interstitial along the coincidence interface of tetragonal MoSi2(110) with N-terminated WC-type TaN(0001)", "series": ["Interstitials diffusing along the coincidence interface of tetragonal MoSi2(110) with N-terminated WC-type TaN(0001), in which the moving element changes", "Diffusion of C as an interstitial along interfaces of MoSi2 (C11b), in which the liner or cap changes"], "method": "Plane-wave PAW r²SCAN, at a cutoff of 510 eV, with no spin–orbit coupling, zero-point energy, tunnelling or entropy. The periodic cell has 141 sites and one defect, 9.0 Å from its images. Its size is fixed, as are the atoms at its second interface, 14.3 Å away through the MoSi2 and 10.5 Å on the other side. The perfect crystal's cell has 81 sites, and meshes that are about as dense. The perfect crystal's lowest form, and another that our calculation of its segregation found, were also relaxed in r²SCAN in a cell of 432 sites, where that method puts the other one lower. That changes its lowest energy by -0.12 eV in r²SCAN, -0.04 eV in PBEsol and -0.03 eV in RPBE, and the segregation energies count from there. The perfect crystal's barriers are still the smaller cell's. A learned potential proposed the defect's forms and the hops between them, some of several atoms at once, from 4.5 Å into the MoSi2, where heights are negative, to 1.0 Å beyond the interface. The guest wasn't tried on the sites of the TaN or inside that, where it may lie lower. An optimiser of ours then relaxed on r²SCAN's forces the forms that might be lowest, and the forms and saddles of the lowest routes, aiming at 0.03 eV/Å, on 6 k-points and with a Gaussian smearing of 0.25 eV. Those runs had no spin. Hops in which atoms pass from site to site in a ring round the cell, or that take an antisite about half its width from the rest of the defect, were left out. Each relaxed hop was traced from end to end, in steps that move no atom by more than about 1 Å, so a short one may have no points but its ends and its top. No frequencies were calculated. Each energy is a single point on 33 k-points, with a search for lower electronic states, extrapolated from a smearing of 0.15 eV. There the program solves a few k-points and interpolates to the rest, and the search's trials take a coarser mesh. The other methods are such single points on r²SCAN's deciding structures, on 33 k-points, scaled to their own volume of MoSi2: PBEsol (480 eV, lengths × 0.9978) and RPBE (480 eV, lengths × 1.0101). Lengths, charges and moments are r²SCAN's. A route is a chain of hops that carries C on without end, at least partly along the named direction, and its migration barrier is its highest point over that defect's lowest form. Each migration barrier counts from the lowest state in its own cell, so where the interface binds the mover it can have a higher one than the crystal and still carry more.", "known_errors": "In random cases without a gap, a second search, twice as hard and on another potential, changed the easiest direction's value by 0.03 eV on average (2% of the mean value), and by over 0.1 eV in 4 of 32, and the other direction's by 0.02 eV on average (1% of the mean value), and by over 0.1 eV in 3 of 32. In tests, mostly of metals' grain boundaries, a new search in a cell of about twice the area changed the easiest direction's value by 0.15 eV on average (8% of the mean value), and by over 0.1 eV in 7 of 12, and the other direction's by 0.13 eV on average (6% of the mean value), and by over 0.1 eV in 3 of 11. One ordered boundary or interface at 0 K isn't a real one, which is more disordered and has many routes. In MoSi2 and WSi2 a defect's energy can converge slowly with the cell's size. So a weak binding's sign may differ at a lower coverage. ", "lab_check": "This sort missed its lab check, of activation energies along wires' interfaces. Differences between liners or caps were off by 0.39 eV, or 128% of their measured size. Real liners and caps are often amorphous, and ours are crystals.", "clean_interface": {"method": "r²SCAN", "surface_cells_of_wire_and_partner": [4, 9], "angle_between_their_shortest_lattice_vectors_deg": 0.1, "wire_strain_percent": 0, "partner_principal_strains_percent": [2.8, 2.5], "wire_thickness_A": 14.3, "partner_thickness_A": 10.6, "wire_atoms_in_a_full_layer": 12, "wire_atoms_added_at_the_interface": 6, "wires_outer_layers": [{"atoms": 6, "spacing_from_the_partners_first_layer_A": 1.35}, {"atoms": 12, "spacing_from_the_partners_first_layer_A": 3.45}], "pairs_across_the_interface": {"Mo-N": {"shortest_A": 2.06, "within_2.7_A": {"pairs_per_nm2": 8.5, "mean_A": 2.26}}, "Mo-Ta": {"shortest_A": 2.85, "within_3.89_A": {"pairs_per_nm2": 7.1, "mean_A": 3.18}}, "Si-N": {"shortest_A": 1.71, "within_2.18_A": {"pairs_per_nm2": 9.9, "mean_A": 1.8}}, "Si-Ta": {"shortest_A": 2.56, "within_3.37_A": {"pairs_per_nm2": 7.1, "mean_A": 2.83}}}, "work_of_parting_one_layer_within_the_wire_J_m2": 4.0, "found_by": "learned potentials' searches over translations and the number of the wire's formula units, with the lowest forms relaxed in r²SCAN. The orientation and termination were chosen, and the interface was kept sharp.", "antisites": "The clean interface already has Si near a site of the crystal's Mo (0.3 Å from the plane). Sites here are named by their atoms in the clean cell. So a guest or vacancy in such an atom's place is really on the other sublattice, and its binding includes that antisite's removal, while the other element in its place restores the crystal's order."}, "doubts": ["Some of these results are doubtful; see the notes after them."], "in_the_perfect_crystal": [{"defect": "C as an interstitial", "searched": {"PET-MAD": {"starts": 30, "forms": 3, "paths": 85}, "r²SCAN": {"forms": 2, "paths": 3, "further_tops_looked_at": 8}}, "forms": [{"form": "A", "C": {"neighbours_A": {"Si": [1.84, 1.84, 1.95], "Mo": [2.03, 2.19]}, "next_atom_beyond_those_A": 2.4, "Voronoi_volume_A3": 8.4, "Bader_charge_e": -2.57}, "over_the_lowest_form_eV": {"r²SCAN": 0.0}}, {"form": "B", "C": {"neighbours_A": {"Si": [1.95, 1.95, 1.95, 1.96]}, "next_atom_beyond_those_A": 2.53, "Voronoi_volume_A3": 8.8, "Bader_charge_e": -2.68}, "over_the_lowest_form_eV": {"r²SCAN": 0.36}}], "main_hops": [{"hop": 1, "between_forms": ["B", "B"], "atoms_that_move_A": [["C", 3.94]], "C_at_the_top": {"neighbours_A": {"Si": [1.81, 1.91], "Mo": [2.0, 2.0]}, "next_atom_beyond_those_A": 2.49, "Voronoi_volume_A3": 8.7, "Bader_charge_e": -2.14}, "top_over_its_two_ends_eV": {"r²SCAN": [0.16, 0.16]}, "top_over_the_lowest_form_eV": {"r²SCAN": 0.52}}], "lowest_route_in_any_direction": {"hops_in_a_repeat": 2, "repeat_A": 7.82, "highest_hop": 1, "migration_barrier_eV": {"r²SCAN": 0.52, "PBEsol": 0.4, "RPBE": 0.36}}}], "at_the_interface": [{"defect": "C as an interstitial", "searched": {"PET-MAD": {"starts": 224, "forms": 121, "paths": 1112}, "r²SCAN": {"forms": 32, "paths": 15, "further_tops_looked_at": 125}}, "forms": [{"form": "A", "C": {"height_A": -1.03, "neighbours_A": {"Si": [1.85, 1.86, 2.0]}, "next_atom_beyond_those_A": 2.3, "Voronoi_volume_A3": 10.8, "Bader_charge_e": -2.41}, "atoms_between_sites": ["C", "Si", "Si"], "host_atoms_well_off_their_sites": 2, "over_the_lowest_form_eV": {"r²SCAN": 0.0}}, {"form": "B", "C": {"height_A": -1.02, "neighbours_A": {"Si": [1.87, 1.88, 2.01]}, "next_atom_beyond_those_A": 2.32, "Voronoi_volume_A3": 11.1, "Bader_charge_e": -2.36}, "atoms_between_sites": ["C", "Si", "Si", "Si"], "host_atoms_well_off_their_sites": 2, "over_the_lowest_form_eV": {"r²SCAN": 0.03}}, {"form": "C", "C": {"height_A": 0.06, "neighbours_A": {"N": [1.41]}, "next_atom_beyond_those_A": 2.0, "Voronoi_volume_A3": 9.6, "Bader_charge_e": -0.71}, "atoms_between_sites": ["C", "Mo", "Si"], "host_atoms_well_off_their_sites": 2, "over_the_lowest_form_eV": {"r²SCAN": 0.03}}, {"form": "D", "C": {"height_A": -1.18, "neighbours_A": {"Si": [1.83, 1.87, 1.88]}, "next_atom_beyond_those_A": 2.39, "Voronoi_volume_A3": 10.7, "Bader_charge_e": -2.53}, "over_the_lowest_form_eV": {"r²SCAN": 0.24}}, {"form": "E", "C": {"height_A": -0.86, "neighbours_A": {"Si": [1.88, 1.99, 2.22], "Mo": [2.0, 2.12]}, "next_atom_beyond_those_A": 2.78, "Voronoi_volume_A3": 10.3, "Bader_charge_e": -1.99}, "over_the_lowest_form_eV": {"r²SCAN": 0.3}}, {"form": "F", "C": {"height_A": -1.17, "neighbours_A": {"Si": [1.85, 1.86, 1.95]}, "next_atom_beyond_those_A": 2.27, "Voronoi_volume_A3": 10.9, "Bader_charge_e": -2.43}, "over_the_lowest_form_eV": {"r²SCAN": 0.39}}, {"form": "G", "C": {"height_A": -1.15, "neighbours_A": {"Si": [1.75, 1.84, 1.84]}, "next_atom_beyond_those_A": 2.37, "Voronoi_volume_A3": 12.5, "Bader_charge_e": -2.58}, "atoms_between_sites": ["C", "Si"], "host_atoms_well_off_their_sites": 1, "over_the_lowest_form_eV": {"r²SCAN": 0.55}}, {"form": "H", "C": {"height_A": 0.04, "neighbours_A": {"N": [1.43]}, "next_atom_beyond_those_A": 2.01, "Voronoi_volume_A3": 9.3, "Bader_charge_e": -0.83}, "atoms_between_sites": ["C", "Si"], "host_atoms_well_off_their_sites": 1, "over_the_lowest_form_eV": {"r²SCAN": 1.09}}, {"form": "I", "C": {"height_A": -1.55, "neighbours_A": {"Si": [1.81, 1.83]}, "next_atom_beyond_those_A": 2.13, "Voronoi_volume_A3": 12.8, "Bader_charge_e": -2.02}, "atoms_between_sites": ["C", "Si", "Si"], "host_atoms_well_off_their_sites": 2, "over_the_lowest_form_eV": {"r²SCAN": 1.2}}], "main_hops": [{"hop": 1, "between_forms": ["D", "G"], "atoms_that_move_A": [["C", 1.91], ["Si", 1.14]], "C_at_the_top": {"height_A": -0.99, "neighbours_A": {"Si": [1.83, 1.85], "Mo": [2.01]}, "next_atom_beyond_those_A": 2.46, "Voronoi_volume_A3": 12.3, "Bader_charge_e": -1.96}, "top_over_its_two_ends_eV": {"r²SCAN": [0.86]}, "top_over_the_lowest_form_eV": {"r²SCAN": 1.42}}, {"hop": 2, "between_forms": ["H", "E"], "atoms_that_move_A": [["C", 1.6]], "C_at_the_top": {"height_A": -0.11, "neighbours_A": {"N": [1.84], "Mo": [2.02, 2.13, 2.14]}, "next_atom_beyond_those_A": 2.68, "Voronoi_volume_A3": 10.1, "Bader_charge_e": -1.29}, "top_over_its_two_ends_eV": {"r²SCAN": [0.42, 1.21]}, "top_over_the_lowest_form_eV": {"r²SCAN": 1.51}}, {"hop": 3, "between_forms": ["I", "A"], "atoms_that_move_A": [["C", 2.04]], "C_at_the_top": {"height_A": -1.43, "neighbours_A": {"Si": [1.8], "Mo": [1.91]}, "next_atom_beyond_those_A": 2.21, "Voronoi_volume_A3": 12.5, "Bader_charge_e": -1.61}, "top_over_its_two_ends_eV": {"r²SCAN": [0.41, 1.61]}, "top_over_the_lowest_form_eV": {"r²SCAN": 1.61}}, {"hop": 4, "between_forms": ["F", "C"], "atoms_that_move_A": [["C", 2.88], ["Si", 0.91]], "C_at_the_top": {"height_A": -0.78, "neighbours_A": {"Si": [1.8, 1.84], "Mo": [2.0, 2.22]}, "next_atom_beyond_those_A": 2.5, "Voronoi_volume_A3": 11.2, "Bader_charge_e": -1.99}, "top_over_its_two_ends_eV": {"r²SCAN": [1.48, 1.83]}}], "lowest_route_along_[-111]": {"hops_in_a_repeat": 11, "repeat_A": {"[-111]": 4.54, "the normal to [-111]": 7.84}, "highest_hop": 4}, "lowest_route_along_the_normal_to_[-111]": {"hops_in_a_repeat": 11, "repeat_A": {"[-111]": 4.54, "the normal to [-111]": 7.84}, "highest_hop": 4}}], "result": {"in the perfect crystal": {"migration_barrier_eV": {"r²SCAN": 0.52, "PBEsol": 0.4, "RPBE": 0.36}}, "segregation_energy_eV_negative_if_bound": {"r²SCAN": -3.4, "PBEsol": -3.19, "RPBE": -2.9}, "easiest_top_over_the_lowest_state_in_the_perfect_crystal_eV": {"r²SCAN": -1.54, "PBEsol": -1.6, "RPBE": -1.46}, "with_the_segregation_energy_counted": {"about": "That difference plus the segregation energy is the change in the activation energy of the flux that this defect carries, while it's dilute and in equilibrium with the perfect crystal. A strongly bound one soon fills its sites, and then gains less. Another defect may carry more.", "easiest_direction_less_the_perfect_crystal_eV": {"r²SCAN": -2.05, "PBEsol": -2.0, "RPBE": -1.82}, "agreement": "The methods agree on the sign. In r²SCAN, PBEsol and RPBE that flux has a lower activation energy along the interface. They span 0.23 eV, or 11% of the largest."}, "log10_rates": {"about": "The common logarithm of (kT/h) exp(−E/kT), per second, with that migration barrier as E. The prefactor is assumed, and entropies and correlation are left out, so it may be off by a few powers of ten. It's for a defect that is already there.", "at_100_C": {"easiest direction": {"r²SCAN": -12.2, "PBEsol": -8.6, "RPBE": -6.7, "spread": 5.5}, "perfect crystal": {"r²SCAN": 5.9, "PBEsol": 7.5, "RPBE": 8.0, "spread": 2.1}}, "at_400_C": {"easiest direction": {"r²SCAN": -0.8, "PBEsol": 1.2, "RPBE": 2.3, "spread": 3.1}, "perfect crystal": {"r²SCAN": 9.3, "PBEsol": 10.2, "RPBE": 10.5, "spread": 1.2}}}}, "structures": {"of": "C as an interstitial, at the interface, relaxed in r²SCAN", "cell_A": [[9.0347, 0.0, 0.0], [4.4959, 7.8367, 0.0], [0.5034, -0.3891, 24.8409]], "interface_at_z_A": 12.42, "symbols": "Mo Si Si Mo Si Si Mo Si Si Mo Si Si Ta Ta Ta Ta Ta Ta Ta Ta Ta N N N N N N N N N Mo Si Si Mo Si Si Mo Si Si Mo Si Si Mo Si Si Mo Si Si Mo Si Si Mo Si Si Mo Si Si Mo Si Si Mo Si Si Mo Si Si Mo Si Si Mo Si Si Mo Si Si Mo Si Si Mo Si Si Mo Si Si Mo Si Si Mo Si Si N N N N N N N N N Ta Ta Ta Ta Ta Ta Ta Ta Ta N N N N N N N N N Ta Ta Ta Ta Ta Ta Ta Ta Ta N N N N N N N N N Si Si Si Mo Mo Si C", "lowest_form_A": [[2.98, -0.02, 23.65], [5.33, 1.34, 23.78], [2.99, 2.55, 23.76], [7.5, -0.09, 23.97], [9.59, 1.34, 23.72], [7.54, 2.62, 24.21], [5.16, 3.94, 23.97], [7.45, 5.04, 23.71], [5.28, 6.55, 23.71], [9.79, 3.93, 23.94], [11.97, 5.19, 24.12], [9.71, 6.55, 23.77], [3.0, 3.5, 20.78], [1.52, 0.86, 20.77], [4.47, 6.08, 20.78], [9.02, 3.48, 20.84], [7.52, 0.87, 20.87], [10.54, 6.08, 20.79], [6.01, 3.48, 20.86], [4.5, 0.86, 20.8], [7.51, 6.12, 20.77], [10.51, 4.34, 21.98], [9.16, 1.66, 22.0], [12.02, 6.95, 21.99], [7.5, 4.51, 22.0], [5.9, 1.68, 22.08], [8.97, 6.95, 22.12], [4.48, 4.36, 21.99], [2.97, 1.72, 22.11], [6.0, 6.96, 22.06], [8.1, 6.26, 1.27], [10.36, 7.58, 1.3], [3.57, 1.02, 1.25], [12.63, 6.26, 1.35], [5.87, 7.58, 1.18], [8.12, 1.0, 1.31], [5.83, 2.33, 1.34], [8.14, 3.66, 1.41], [5.82, 4.98, 1.31], [10.37, 2.34, 1.27], [3.6, 3.64, 1.31], [10.34, 4.94, 1.35], [9.23, 4.31, 3.58], [11.51, 5.63, 3.57], [9.21, 6.91, 3.55], [4.72, 4.3, 3.58], [6.98, 5.63, 3.56], [4.71, 6.92, 3.57], [6.98, 0.4, 3.57], [9.26, 1.7, 3.56], [6.96, 2.99, 3.59], [2.47, 0.39, 3.55], [4.72, 1.7, 3.58], [2.44, 2.99, 3.55], [10.36, 2.36, 5.82], [3.59, 3.67, 5.84], [10.35, 4.96, 5.84], [5.84, 2.35, 5.84], [8.12, 3.66, 5.85], [5.82, 4.96, 5.83], [12.61, 6.28, 5.82], [5.84, 7.59, 5.86], [8.1, 1.04, 5.81], [8.1, 6.26, 5.82], [10.36, 7.58, 5.83], [3.57, 1.04, 5.82], [2.43, 0.39, 8.04], [4.68, 1.72, 8.13], [2.43, 2.97, 8.12], [7.0, 0.4, 8.08], [9.24, 1.7, 8.1], [6.97, 3.02, 8.1], [4.69, 4.34, 8.09], [6.99, 5.65, 8.08], [4.7, 6.94, 8.12], [9.23, 4.32, 8.12], [11.49, 5.61, 8.12], [9.16, 6.94, 8.05], [8.12, 6.31, 10.36], [5.82, -0.31, 10.05], [3.22, 1.36, 11.77], [12.66, 6.24, 10.33], [5.94, 7.61, 10.37], [8.04, 1.18, 10.39], [5.81, 2.45, 10.26], [8.11, 3.7, 10.37], [5.97, 5.0, 10.25], [10.34, 2.35, 10.4], [3.53, 3.61, 10.28], [10.38, 4.91, 10.5], [10.49, 4.27, 13.73], [9.1, 1.77, 13.73], [11.97, 6.91, 13.9], [7.46, 4.45, 13.79], [6.02, 1.73, 13.89], [9.1, 6.94, 13.9], [4.49, 4.33, 13.81], [2.88, 1.77, 13.5], [6.02, 6.83, 13.69], [3.01, 3.47, 15.03], [1.51, 0.81, 15.0], [4.5, 6.06, 15.07], [8.96, 3.51, 15.06], [7.57, 0.89, 15.1], [10.53, 6.03, 15.11], [6.01, 3.47, 15.06], [4.51, 0.85, 15.06], [7.55, 6.11, 15.11], [10.51, 4.32, 16.52], [9.03, 1.73, 16.52], [12.03, 6.96, 16.55], [7.51, 4.35, 16.53], [6.02, 1.72, 16.52], [9.03, 6.97, 16.55], [4.5, 4.34, 16.5], [3.0, 1.72, 16.47], [6.0, 6.95, 16.51], [3.0, 3.47, 17.91], [1.5, 0.86, 17.91], [4.5, 6.09, 17.93], [9.02, 3.47, 17.94], [7.52, 0.86, 17.96], [10.52, 6.09, 17.95], [6.01, 3.47, 17.94], [4.51, 0.87, 17.94], [7.51, 6.09, 17.94], [10.52, 4.34, 19.33], [9.04, 1.74, 19.35], [12.02, 6.96, 19.34], [7.51, 4.35, 19.35], [6.01, 1.74, 19.38], [9.02, 6.96, 19.35], [4.5, 4.34, 19.32], [3.0, 1.75, 19.33], [5.99, 6.96, 19.32], [6.99, 5.65, 12.56], [6.39, 1.27, 12.29], [4.68, 4.62, 12.13], [8.62, -0.04, 12.5], [10.44, 6.55, 12.36], [10.32, 2.76, 12.82], [4.8, 0.47, 11.39]], "top_of_the_easiest_route_A": [[2.98, -0.02, 23.65], [5.33, 1.34, 23.78], [2.99, 2.55, 23.76], [7.5, -0.09, 23.97], [9.59, 1.34, 23.72], [7.54, 2.62, 24.21], [5.16, 3.94, 23.97], [7.45, 5.04, 23.71], [5.28, 6.55, 23.71], [9.79, 3.93, 23.94], [11.97, 5.19, 24.12], [9.71, 6.55, 23.77], [3.0, 3.5, 20.78], [1.52, 0.86, 20.77], [4.47, 6.08, 20.78], [9.02, 3.48, 20.84], [7.52, 0.87, 20.87], [10.54, 6.08, 20.79], [6.01, 3.48, 20.86], [4.5, 0.86, 20.8], [7.51, 6.12, 20.77], [10.51, 4.34, 21.98], [9.16, 1.66, 22.0], [12.02, 6.95, 21.99], [7.5, 4.51, 22.0], [5.9, 1.68, 22.08], [8.97, 6.95, 22.12], [4.48, 4.36, 21.99], [2.97, 1.72, 22.11], [6.0, 6.96, 22.06], [8.11, 6.22, 1.26], [10.36, 7.54, 1.3], [3.57, 0.98, 1.23], [12.64, 6.23, 1.35], [5.88, 7.55, 1.17], [8.13, 0.96, 1.3], [5.84, 2.29, 1.34], [8.15, 3.62, 1.4], [5.82, 4.94, 1.3], [10.38, 2.3, 1.26], [3.61, 3.6, 1.29], [10.35, 4.9, 1.34], [9.25, 4.24, 3.57], [11.52, 5.56, 3.56], [9.22, 6.84, 3.52], [4.73, 4.23, 3.57], [6.99, 5.56, 3.53], [4.72, 6.85, 3.56], [7.0, 0.33, 3.56], [9.28, 1.63, 3.54], [6.97, 2.92, 3.57], [2.48, 0.32, 3.54], [4.74, 1.63, 3.56], [2.46, 2.92, 3.53], [10.38, 2.26, 5.81], [3.61, 3.57, 5.81], [10.37, 4.86, 5.83], [5.86, 2.25, 5.83], [8.13, 3.57, 5.82], [5.84, 4.86, 5.81], [12.63, 6.18, 5.82], [5.86, 7.49, 5.81], [8.12, 0.95, 5.79], [8.1, 6.17, 5.79], [10.38, 7.48, 5.78], [3.59, 0.94, 5.8], [2.48, 0.27, 8.05], [4.72, 1.58, 8.05], [2.45, 2.87, 8.08], [7.01, 0.28, 8.05], [9.27, 1.59, 8.06], [7.0, 2.9, 8.09], [4.74, 4.18, 8.1], [7.0, 5.51, 8.05], [4.74, 6.8, 8.11], [9.26, 4.19, 8.08], [11.53, 5.49, 8.11], [9.22, 6.79, 7.97], [8.14, 6.15, 10.26], [5.78, -0.39, 10.06], [3.54, 0.89, 10.33], [12.69, 6.09, 10.29], [5.93, 7.41, 10.48], [8.15, 0.96, 10.27], [5.86, 2.25, 10.28], [8.16, 3.52, 10.4], [5.98, 4.86, 10.29], [10.37, 2.21, 10.32], [3.54, 3.42, 10.32], [10.42, 4.76, 10.41], [10.55, 4.26, 13.72], [9.16, 1.86, 13.78], [11.97, 7.0, 13.87], [7.58, 4.5, 13.78], [6.09, 1.86, 13.92], [9.01, 6.88, 13.77], [4.53, 4.4, 13.81], [2.86, 1.87, 13.79], [5.89, 7.05, 13.81], [3.04, 3.53, 15.07], [1.5, 0.88, 15.08], [4.5, 6.15, 15.07], [9.0, 3.57, 15.07], [7.54, 0.94, 15.13], [10.51, 6.1, 15.09], [6.04, 3.57, 15.08], [4.48, 0.93, 14.99], [7.47, 6.19, 15.11], [10.52, 4.38, 16.51], [9.02, 1.78, 16.56], [12.02, 7.01, 16.55], [7.52, 4.4, 16.53], [6.02, 1.77, 16.53], [9.02, 7.01, 16.51], [4.52, 4.39, 16.52], [3.02, 1.77, 16.51], [5.98, 7.0, 16.55], [3.0, 3.5, 17.93], [1.5, 0.9, 17.94], [4.49, 6.12, 17.94], [9.02, 3.51, 17.95], [7.52, 0.9, 17.97], [10.52, 6.12, 17.94], [6.01, 3.51, 17.95], [4.52, 0.9, 17.92], [7.51, 6.12, 17.94], [10.52, 4.36, 19.33], [9.03, 1.76, 19.36], [12.02, 6.98, 19.34], [7.52, 4.37, 19.36], [6.01, 1.75, 19.38], [9.02, 6.98, 19.34], [4.5, 4.37, 19.33], [3.01, 1.77, 19.34], [5.99, 6.98, 19.33], [8.04, 5.77, 12.64], [6.95, 1.87, 12.45], [4.58, 4.48, 12.1], [8.78, -0.02, 12.53], [10.66, 6.44, 12.26], [10.59, 2.65, 12.83], [6.11, 0.5, 11.64]]}, "notes_on_the_results": {"doubts": ["For C as an interstitial, at the interface: the host can rebuild around it into a structure that is 0.23 eV lower in r²SCAN, at the relaxations' settings. That was set aside, so its forms here are only metastable, and a route through rebuilt ones might have a lower top.", "For C as an interstitial, at the interface: its lowest form also has Si of the clean cell over 0.7 Å from any site, as when the guest pushes an atom aside or takes its place, or the other material flexes."]}, "run_times": ["search for forms and paths on the learned potential PET-MAD, 2 runs (142 atoms): 63 to 6,748 s each on 16 vCPUs (AMD EPYC, Intel Xeon).", "r²SCAN relaxations of forms, paths and saddles in the DFT code, 31 runs (142 atoms): 13 to 311 s each on one H100.", "force constants on the learned potential PET-MAD, from which DFT's optimiser starts, 17 runs (142 atoms): 40 to 227 s each on 8 vCPUs (AMD EPYC, Intel Xeon).", "search for forms and paths on the learned potential PET-MAD, 32 runs (82 to 142 atoms): 27 to 1,945 s each on 8 vCPUs (AMD EPYC, Intel Xeon).", "r²SCAN single point, with a search for lower electronic states, in the DFT code, 17 runs (141 to 433 atoms): 48 to 92 s each on one H100.", "PBEsol stresses of the perfect crystal, for its lattice, in the DFT code (3 atoms): 20 s on 16 vCPUs (AMD EPYC).", "PBEsol single point, with a search for lower electronic states, in the DFT code, 6 runs (142 to 433 atoms): 25 to 34 s each on one H100.", "RPBE stresses of the perfect crystal, for its lattice, in the DFT code (3 atoms): 19 s on 16 vCPUs (AMD EPYC).", "RPBE single point, with a search for lower electronic states, in the DFT code, 6 runs (142 to 433 atoms): 22 to 35 s each on one H100.", "PBEsol single point, with a search for lower electronic states, in the DFT code (141 atoms): 25 s on one H200.", "RPBE single point, with a search for lower electronic states, in the DFT code (141 atoms): 25 s on one H200.", "r²SCAN relaxations of forms, paths and saddles in the DFT code, 8 runs (82 atoms): 98 to 4,771 s each on 8 vCPUs (AMD EPYC, Intel Xeon).", "r²SCAN single point, with a search for lower electronic states, in the DFT code, 6 runs (81 to 82 atoms): 231 to 675 s each on 8 vCPUs (AMD EPYC, Intel Xeon).", "PBEsol single point, with a search for lower electronic states, in the DFT code, 5 runs (81 to 82 atoms): 141 to 178 s each on 8 vCPUs (AMD EPYC, Intel Xeon).", "RPBE single point, with a search for lower electronic states, in the DFT code, 5 runs (81 to 82 atoms): 179 to 264 s each on 8 vCPUs (AMD EPYC, Intel Xeon).", "r²SCAN relaxation (82 atoms): 51 s on 8 vCPUs (AMD EPYC).", "rev-vdW-DF2 stresses of the perfect crystal, for its lattice, in the DFT code (3 atoms): 36 s on 16 vCPUs (Intel Xeon).", "rev-vdW-DF2 single point, with a search for lower electronic states, in the DFT code, 2 runs (81 to 82 atoms): 119 to 213 s each on 8 vCPUs (AMD EPYC, Intel Xeon).", "r²SCAN relaxation, 2 runs (433 atoms): 17 to 21 s each on one H100.", "rev-vdW-DF2 single point, with a search for lower electronic states, in the DFT code, 3 runs (432 to 433 atoms): 28 to 34 s each on one H100."]}